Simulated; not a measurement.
{"property": "how strain changes a point defect's energies", "host": "crystalline InGaZnO4 with Ga and Zn ordered", "formula": "InGaZnO4", "defect": "an interstitial N", "symbol": "N_i", "method": "Plane-wave PAW DFT, in a supercell of 168 sites with one k-point away from Γ, Gaussian smearing of 0.01 eV and no symmetry, at 0 K and without vibrations, dispersion or spin–orbit coupling. Each charge starts from its own lowest site, structure and spin, which a search of many sites, rebonded shapes and random moves had found in r²SCAN and HSE06, without strain. HSE06 relaxed the atoms to 0.005 eV/Å without strain, and to 0.01 at each strain of the series. DD-r²SCAN and r²SCAN each moved the atoms again, without strain. Each method has its own lattice and elastic constants, and its cutoff's middle is 510 eV in HSE06, 570 eV in DD-r²SCAN and 570 eV in r²SCAN. DD-r²SCAN is a dielectric-dependent global hybrid on r²SCAN, whose 24.7% of exact exchange is the inverse of r²SCAN's optical permittivity. Each relaxed cell was searched for lower electronic states, with an open shell's net spin held. A strained one starts from the unstrained structure and magnetic order, so another form may come lower under strain. Dipoles come from the stress less the perfect supercell's, averaged over the defect's own symmetry. Charged formation energies have Kumagai and Oba's correction, with r²SCAN's static permittivity and its slope in the strain. Their dipoles take the band edge's own slope, in place of the program's estimated offset.", "known_error": "Against measurements, and as a share of their mean size, HSE06 missed the volumes of 12 dopants in Si, Ge, GaAs and diamond by 20% on average, the pressure shifts of 16 levels in Si, Ge, GaAs and InP by 19%, and the traceless dipoles of 6 defects in Si and diamond by 26%, with every clear sign right. Most of those levels' shifts are largely the band's own. No other host was checked, and so no oxide or nitride.", "definitions": "Strain and stress are positive in tension. The conventional cell's a lies along x and its b in the plane of x and y, and tensors are listed as xx, yy, zz, yz, xz and xy. The elastic dipole is minus the formation energy's slope in the strain, with the atoms' chemical potentials fixed. The relaxation volume is that energy's slope in the pressure, where 1 Å³ is 6.24 meV/GPa. It's the crystal's change of volume at a fixed number of sites. An atom's listed neighbours are only its nearest, and may leave out bonds that are over about a tenth longer. A charged defect's values depend on where its electrons go, and have the Fermi level tied to the valence band's top unless they name the conduction band. Where a strain splits either edge, dipoles and slopes take its mean, while the series takes the highest valence state and the lowest conduction one. Under biaxial strain the crystal is a film on the named plane with a free face, and under uniaxial stress a bar along the named direction with free sides, both by linear elasticity. The values hold only for the printed form and its copies under the host's symmetry. Any form on an unlike site or along an unlike bond wasn't strained, though it can lie close in energy and have slopes of the other sign.", "notes": ["By the search it can also take the charge +3 and +5, at which it wasn't strained.", "All the methods share a supercell and k-point that needn't have the host's symmetry. Where an unpaired electron has nearly equal orbitals to choose from, that can pick one or turn the dipole."], "host_crystal": {"space_group": "P2/m", "a_b_c_Å": {"HSE06": [5.751, 3.292, 8.862], "DD-r²SCAN": [5.718, 3.272, 8.774], "r²SCAN": [5.758, 3.296, 8.828]}, "β_in_HSE06_degrees": 103.1, "volume_per_atom_Å3": {"HSE06": 11.67, "DD-r²SCAN": 11.42, "r²SCAN": 11.65}, "bulk_modulus_GPa": {"HSE06": 171, "DD-r²SCAN": 189, "r²SCAN": 176}, "elastic_constants_in_HSE06_GPa": {"C11": 278, "C12": 146, "C13": 133, "C15": 8, "C22": 283, "C23": 132, "C25": -10, "C33": 206, "C35": 2, "C44": 73, "C46": -11, "C55": 71, "C66": 66}, "band_gap_eV": {"HSE06": 3.03, "DD-r²SCAN": 4.2, "r²SCAN": 1.79}, "gap_under_pressure_meV_per_GPa": {"HSE06": 23.1, "DD-r²SCAN": 23.0, "r²SCAN": 19.7}, "dipole_to_add_per_unit_charge_for_the_conduction_band_in_HSE06_eV": [6.1, 8.3, 1.0, 0.0, 0.0, 0.0]}, "states": [{"charge": 2, "net_spin_μB": 1, "structure_in_HSE06": {"point_group_within_0.04_Å": "m", "in_words": "One N lies between the sites, with 2 O at 1.32 to 1.36 Å and 1 In at 2.21 Å. The host's other largest moves are O by 0.81 Å, In by 0.54 Å, Ga by 0.52 Å and O by 0.46 Å. The largest moments, in μB, are 0.59 on N, 0.18 on O and 0.13 on O.", "nearest_atoms_Å": ["N 0.00 0.00 0.00", "O 1.32 0.01 0.04", "O -0.42 0.00 -1.29", "In -1.15 0.01 1.88", "Ga 1.36 0.02 -2.06", "O -1.07 0.01 4.33"]}, "Bader_charges_and_volumes_in_HSE06": "N +0.21 e and 8.1 Å³; the perfect host's Ga +1.99 e and 8.0 Å³; the perfect host's In +1.98 e and 11.6 Å³; the perfect host's O -1.33 e and 13.1 Å³; the perfect host's Zn +1.35 e and 9.8 Å³", "elastic_dipole_eV": {"HSE06": [20.2, 7.2, 24.4, 0.0, -2.8, 0.0], "DD-r²SCAN": [20.9, 7.1, 25.4, 0.0, -3.3, 0.0], "r²SCAN": [20.6, 7.6, 25.2, 0.0, -3.5, 0.0]}, "relaxation_volume_Å3": {"HSE06": 18.1, "DD-r²SCAN": 16.7, "r²SCAN": 17.7}, "relaxation_volume_with_the_Fermi_level_at_the_conduction_band_Å3": {"HSE06": 25.5, "DD-r²SCAN": 24.1, "r²SCAN": 24.0}, "slopes_of_the_formation_energy": {"meV_per_%_of_biaxial_strain": {"(0 0 1)": {"HSE06": 43, "DD-r²SCAN": 36, "r²SCAN": 31}}, "meV_per_%_of_strain_under_uniaxial_stress": {"[1 0 0]": {"HSE06": -75, "DD-r²SCAN": -85, "r²SCAN": -81}}}}, {"charge": 0, "net_spin_μB": 1, "structure_in_HSE06": {"point_group_within_0.04_Å": "m", "in_words": "One N has 1 O at 1.33 Å, 1 Ga at 1.92 Å and 1 In at 2.18 Å, and lies 0.66 Å from a site of O, which in the perfect crystal has 4 neighbours at a mean 2.15 Å. One O has 1 N at 1.33 Å and 2 In at 2.15 Å, and lies 0.71 Å from a site of O, which in the perfect crystal has 4 neighbours at a mean 2.15 Å. The host's other largest moves are Ga by 0.35 Å and O by 0.31 Å. The largest moments, in μB, are 0.65 on N and 0.20 on O.", "nearest_atoms_Å": ["O -0.61 0.00 -0.27", "N 0.61 0.00 0.27", "Ga 0.21 0.00 2.15", "In -0.96 -1.71 -1.52", "In -0.96 1.72 -1.50", "In 2.10 0.00 -1.32", "O 2.13 0.01 2.37"]}, "Bader_charges_and_volumes_in_HSE06": "N -0.47 e and 11.2 Å³; O -0.83 e and 10.3 Å³", "elastic_dipole_eV": {"HSE06": [13.0, 8.7, 15.3, 0.0, 5.8, 0.0], "DD-r²SCAN": [13.7, 9.0, 16.5, 0.0, 6.0, 0.0], "r²SCAN": [12.9, 8.5, 15.6, 0.0, 5.7, 0.0]}, "relaxation_volume_Å3": {"HSE06": 12.3, "DD-r²SCAN": 11.8, "r²SCAN": 11.8}, "slopes_of_the_formation_energy": {"meV_per_%_of_biaxial_strain": {"(0 0 1)": {"HSE06": -25, "DD-r²SCAN": -29, "r²SCAN": -26}}, "meV_per_%_of_strain_under_uniaxial_stress": {"[1 0 0]": {"HSE06": -27, "DD-r²SCAN": -31, "r²SCAN": -28}}}}], "levels": [{"transition": "(+2/0)", "above_the_valence_band_eV": {"HSE06": 1.91, "DD-r²SCAN": 2.37, "r²SCAN": 0.88}, "growth_of_its_distance_from_the_valence_band_meV_per_GPa": {"HSE06": -18, "DD-r²SCAN": -15, "r²SCAN": -18}, "growth_of_its_distance_from_the_conduction_band_meV_per_GPa": {"HSE06": 41, "DD-r²SCAN": 38, "r²SCAN": 38}}], "agreement_of_the_methods": "Each of the defect's volumes and slopes has 3 methods. Of the 9 that aren't close to zero, they agree on every sign, and their range is a median 13% of the largest size. They agree on the order of the charges' volumes.", "series_in_HSE06": {"hydrostatic_pressure": {"volume_change_%": [-1.5, 0.0, 1.5], "pressure_GPa": [2.68, 0.0, -2.45], "band_gap_eV": [3.092, 3.032, 2.974], "charge_+2": {"change_in_formation_energy_meV": [290, 0, -283], "the_same_at_the_conduction_band_meV": [409, 0, -400], "mean_distance_from_N_to_its_2_nearest_O_Å": [1.336, 1.337, 1.337]}, "charge_0": {"change_in_formation_energy_meV": [201, 0, -194], "mean_distance_from_N_to_its_1_nearest_O_Å": [1.33, 1.331, 1.333]}, "(+2/0)_above_the_valence_band_eV": [1.87, 1.914, 1.959]}, "biaxial_strain_on_(0 0 1)": {"strain_%": [-2.0, -1.0, 0.0, 1.0, 2.0], "stress_GPa": [-5.47, -2.64, 0.0, 2.47, 4.77], "volume_change_per_unit_strain": 0.71, "band_gap_eV": [3.303, 3.166, 3.032, 2.904, 2.783], "rise_of_the_valence_top_beyond_its_mean_slope_meV": [0, 0, 0, -1, -5], "charge_+2": {"change_in_formation_energy_meV": [-109, -46, 0, 32, 48], "the_same_at_the_conduction_band_meV": [432, 221, 0, -225, -451], "mean_distance_from_N_to_its_2_nearest_O_Å": [1.34, 1.338, 1.337, 1.335, 1.333]}, "charge_0": {"change_in_formation_energy_meV": [61, 28, 0, -21, -36], "mean_distance_from_N_to_its_1_nearest_O_Å": [1.333, 1.332, 1.331, 1.33, 1.329]}, "(+2/0)_above_the_valence_band_eV": [1.999, 1.951, 1.914, 1.888, 1.872]}, "uniaxial_stress_along_[1 0 0]": {"strain_%": [-1.0, 0.0, 1.0], "stress_GPa": [-1.73, 0.0, 1.7], "volume_change_per_unit_strain": 0.24, "band_gap_eV": [3.063, 3.032, 3.002], "charge_+2": {"change_in_formation_energy_meV": [74, 0, -78], "the_same_at_the_conduction_band_meV": [135, 0, -139], "mean_distance_from_N_to_its_2_nearest_O_Å": [1.337, 1.337, 1.336]}, "charge_0": {"change_in_formation_energy_meV": [27, 0, -26], "mean_distance_from_N_to_its_1_nearest_O_Å": [1.331, 1.331, 1.331]}, "(+2/0)_above_the_valence_band_eV": [1.89, 1.914, 1.94]}}, "run_times": ["HSE06 relaxation and search for lower states of the perfect supercell, in the DFT code (168 atoms): 39 s on one H100.", "HSE06 relaxation and search for lower states, in the DFT code, 2 runs (169 atoms): 40 to 41 s each on one H200.", "HSE06 relaxations and searches for lower states under strain of the perfect supercell, in the DFT code, 3 runs (168 atoms): 62 to 110 s each on one H200.", "HSE06 relaxations and searches for lower states under strain, in the DFT code, 2 runs (169 atoms): 198 to 213 s each on one H200.", "DD-r²SCAN relaxation and search for lower states of the perfect supercell, in the DFT code (168 atoms): 48 s on one H200.", "DD-r²SCAN relaxation and search for lower states, in the DFT code (169 atoms): 41 s on one H100.", "DD-r²SCAN relaxation and search for lower states, in the DFT code (169 atoms): 45 s on one H200.", "r²SCAN relaxation and search for lower states of the perfect supercell, in the DFT code (168 atoms): 88 s on 16 vCPUs (AMD EPYC).", "r²SCAN relaxation and search for lower states, in the DFT code, 2 runs (169 atoms): 193 to 204 s each on 16 vCPUs (AMD EPYC)."]}